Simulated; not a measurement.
{"series": "Diffusion of Cr in place of Ni, with one Ni vacancy, along grain boundaries of NiAl (CsCl type)", "what_changes": "the boundary", "about": "These values are gathered from the members' own records, and the series may have further members that aren't given here. A pair of members is compared in the methods that have both. The methods disagree on it if two put it in opposite orders, each by more than any stated margin, and it's otherwise too close to tell if one is within that margin. Signs are counted likewise. A percentage is null where the mean size is within the margin. Agreement between methods doesn't show that they're right.", "quantities": [{"quantity": "migration barrier in the easiest direction, in eV", "methods_and_checks": ["r²SCAN forms and saddles in the DFT code, from a learned potential's search, with the other methods as single points on those structures, scaled to their own lattices. They're at 0 K, with one defect in a small periodic cell. Each migration barrier counts from the lowest state in its own cell, so a boundary that binds the mover can have a higher one than the crystal and still carry more. A migration barrier leaves out the cost of forming the defect. Antisites weren't sought beside a guest, while one of the host's own defects stands for any small group that was found with that atom less or more. Too few measurements could be compared to pass or fail our migration barriers in conducting compounds. The mean error of r²SCAN was 1.56 eV for 3 loosely measured activation energies of guests in films of TiN (205% of their size, with all of ours too high). Such measurements disagree widely, and a film may have open gaps between its grains."], "members": [{"member": "Σ3 (112)[1-10] symmetric tilt boundary", "note": "For Cr in place of Ni, with one Ni vacancy, at the boundary: in this narrow cell it can travel through its periodic image, by a closed row of displaced atoms or by leaving a part of itself behind, which is no lone defect's route. Such forms, and the hops whose proposed paths do so, were set aside. ", "r²SCAN": 2.66, "PBEsol": 2.56, "RPBE": 2.28}, {"member": "Σ3 (111)[1-10] symmetric tilt boundary", "note": "For Cr in place of Ni, with one Ni vacancy, at the boundary: its route along [1-10] passes a form with an atom on another element's site, and such routes weren't sought systematically. At the boundary a lone Ni vacancy's lowest route passes through antisites in r²SCAN. Those weren't sought systematically beside the guest, so the guest's barrier may be too high, and its values don't compare with that vacancy's.", "r²SCAN": 2.52, "PBEsol": 2.61, "RPBE": 2.27}, {"member": "Σ5 (310)[001] symmetric tilt boundary", "note": "At the boundary a lone Ni vacancy's lowest route passes through antisites in r²SCAN. Those weren't sought systematically beside the guest, so the guest's barrier may be too high, and its values don't compare with that vacancy's.", "r²SCAN": 2.09, "PBEsol": 1.81, "RPBE": 1.72}], "agreement": {"margin": 0.05, "PBEsol against r²SCAN": {"on_each_member's_sign": {"agree": 3, "disagree": 0}, "on_each_pair's_order": {"agree": 2, "disagree": 0, "too_close_to_tell": 1}, "mean_difference": -0.0967, "mean_absolute_difference_as_percent_of_the_mean_size": 6.5, "mean_absolute_difference_in_changes_between_members_as_percent_of_their_mean_size": 64.9}, "RPBE against r²SCAN": {"on_each_member's_sign": {"agree": 3, "disagree": 0}, "on_each_pair's_order": {"agree": 2, "disagree": 0, "too_close_to_tell": 1}, "mean_difference": -0.333, "mean_absolute_difference_as_percent_of_the_mean_size": 13.8, "mean_absolute_difference_in_changes_between_members_as_percent_of_their_mean_size": 22.8}}}, {"quantity": "segregation energy of the lowest state, in eV (negative where it's bound)", "methods_and_checks": ["r²SCAN forms and saddles in the DFT code, from a learned potential's search, with the other methods as single points on those structures, scaled to their own lattices. They're at 0 K, with one defect in a small periodic cell. Each migration barrier counts from the lowest state in its own cell, so a boundary that binds the mover can have a higher one than the crystal and still carry more. A migration barrier leaves out the cost of forming the defect. Antisites weren't sought beside a guest, while one of the host's own defects stands for any small group that was found with that atom less or more. Too few measurements could be compared to pass or fail our migration barriers in conducting compounds. The mean error of r²SCAN was 1.56 eV for 3 loosely measured activation energies of guests in films of TiN (205% of their size, with all of ours too high). Such measurements disagree widely, and a film may have open gaps between its grains. "], "members": [{"member": "Σ3 (112)[1-10] symmetric tilt boundary", "note": "For Cr in place of Ni, with one Ni vacancy, at the boundary: in this narrow cell it can travel through its periodic image, by a closed row of displaced atoms or by leaving a part of itself behind, which is no lone defect's route. Such forms, and the hops whose proposed paths do so, were set aside. ", "r²SCAN": -0.23, "PBEsol": -0.27, "RPBE": -0.23}, {"member": "Σ3 (111)[1-10] symmetric tilt boundary", "note": "For Cr in place of Ni, with one Ni vacancy, at the boundary: its route along [1-10] passes a form with an atom on another element's site, and such routes weren't sought systematically. At the boundary a lone Ni vacancy's lowest route passes through antisites in r²SCAN. Those weren't sought systematically beside the guest, so the guest's barrier may be too high, and its values don't compare with that vacancy's.", "r²SCAN": -0.52, "PBEsol": -0.5, "RPBE": -0.46}, {"member": "Σ5 (310)[001] symmetric tilt boundary", "note": "At the boundary a lone Ni vacancy's lowest route passes through antisites in r²SCAN. Those weren't sought systematically beside the guest, so the guest's barrier may be too high, and its values don't compare with that vacancy's.", "r²SCAN": -1.16, "PBEsol": -0.87, "RPBE": -0.89}], "agreement": {"margin": 0.05, "PBEsol against r²SCAN": {"on_each_member's_sign": {"agree": 3, "disagree": 0}, "on_each_pair's_order": {"agree": 3, "disagree": 0}, "mean_difference": 0.09, "mean_absolute_difference_as_percent_of_the_mean_size": 18.3, "mean_absolute_difference_in_changes_between_members_as_percent_of_their_mean_size": 35.5}, "RPBE against r²SCAN": {"on_each_member's_sign": {"agree": 3, "disagree": 0}, "on_each_pair's_order": {"agree": 3, "disagree": 0}, "mean_difference": 0.11, "mean_absolute_difference_as_percent_of_the_mean_size": 17.3, "mean_absolute_difference_in_changes_between_members_as_percent_of_their_mean_size": 29.0}}}, {"quantity": "migration barrier in the easiest direction less the perfect crystal's, in eV", "methods_and_checks": ["r²SCAN forms and saddles in the DFT code, from a learned potential's search, with the other methods as single points on those structures, scaled to their own lattices. They're at 0 K, with one defect in a small periodic cell. Each migration barrier counts from the lowest state in its own cell, so a boundary that binds the mover can have a higher one than the crystal and still carry more. A migration barrier leaves out the cost of forming the defect. Antisites weren't sought beside a guest, while one of the host's own defects stands for any small group that was found with that atom less or more. Too few measurements could be compared to pass or fail our migration barriers in conducting compounds. The mean error of r²SCAN was 1.56 eV for 3 loosely measured activation energies of guests in films of TiN (205% of their size, with all of ours too high). Such measurements disagree widely, and a film may have open gaps between its grains."], "members": [{"member": "Σ3 (112)[1-10] symmetric tilt boundary", "note": "For Cr in place of Ni, with one Ni vacancy, at the boundary: in this narrow cell it can travel through its periodic image, by a closed row of displaced atoms or by leaving a part of itself behind, which is no lone defect's route. Such forms, and the hops whose proposed paths do so, were set aside. ", "r²SCAN": -0.25, "PBEsol": -0.18, "RPBE": -0.2}, {"member": "Σ3 (111)[1-10] symmetric tilt boundary", "note": "For Cr in place of Ni, with one Ni vacancy, at the boundary: its route along [1-10] passes a form with an atom on another element's site, and such routes weren't sought systematically. At the boundary a lone Ni vacancy's lowest route passes through antisites in r²SCAN. Those weren't sought systematically beside the guest, so the guest's barrier may be too high, and its values don't compare with that vacancy's.", "r²SCAN": -0.39, "PBEsol": -0.13, "RPBE": -0.21}, {"member": "Σ5 (310)[001] symmetric tilt boundary", "note": "At the boundary a lone Ni vacancy's lowest route passes through antisites in r²SCAN. Those weren't sought systematically beside the guest, so the guest's barrier may be too high, and its values don't compare with that vacancy's.", "r²SCAN": -0.81, "PBEsol": -0.93, "RPBE": -0.76}], "agreement": {"margin": 0.05, "PBEsol against r²SCAN": {"on_each_member's_sign": {"agree": 3, "disagree": 0}, "on_each_pair's_order": {"agree": 2, "disagree": 0, "too_close_to_tell": 1}, "mean_difference": 0.07, "mean_absolute_difference_as_percent_of_the_mean_size": 31.0, "mean_absolute_difference_in_changes_between_members_as_percent_of_their_mean_size": 67.9}, "RPBE against r²SCAN": {"on_each_member's_sign": {"agree": 3, "disagree": 0}, "on_each_pair's_order": {"agree": 2, "disagree": 0, "too_close_to_tell": 1}, "mean_difference": 0.0933, "mean_absolute_difference_as_percent_of_the_mean_size": 19.3, "mean_absolute_difference_in_changes_between_members_as_percent_of_their_mean_size": 23.2}}}, {"quantity": "activation energy of that mover's dilute flux in the easiest direction less the perfect crystal's, in eV (with the segregation energy counted)", "methods_and_checks": ["r²SCAN forms and saddles in the DFT code, from a learned potential's search, with the other methods as single points on those structures, scaled to their own lattices. They're at 0 K, with one defect in a small periodic cell. Each migration barrier counts from the lowest state in its own cell, so a boundary that binds the mover can have a higher one than the crystal and still carry more. A migration barrier leaves out the cost of forming the defect. Antisites weren't sought beside a guest, while one of the host's own defects stands for any small group that was found with that atom less or more. Too few measurements could be compared to pass or fail our migration barriers in conducting compounds. The mean error of r²SCAN was 1.56 eV for 3 loosely measured activation energies of guests in films of TiN (205% of their size, with all of ours too high). Such measurements disagree widely, and a film may have open gaps between its grains. "], "members": [{"member": "Σ3 (112)[1-10] symmetric tilt boundary", "note": "For Cr in place of Ni, with one Ni vacancy, at the boundary: in this narrow cell it can travel through its periodic image, by a closed row of displaced atoms or by leaving a part of itself behind, which is no lone defect's route. Such forms, and the hops whose proposed paths do so, were set aside. ", "r²SCAN": -0.48, "PBEsol": -0.45, "RPBE": -0.43}, {"member": "Σ3 (111)[1-10] symmetric tilt boundary", "note": "For Cr in place of Ni, with one Ni vacancy, at the boundary: its route along [1-10] passes a form with an atom on another element's site, and such routes weren't sought systematically. At the boundary a lone Ni vacancy's lowest route passes through antisites in r²SCAN. Those weren't sought systematically beside the guest, so the guest's barrier may be too high, and its values don't compare with that vacancy's.", "r²SCAN": -0.91, "PBEsol": -0.63, "RPBE": -0.66}, {"member": "Σ5 (310)[001] symmetric tilt boundary", "note": "At the boundary a lone Ni vacancy's lowest route passes through antisites in r²SCAN. Those weren't sought systematically beside the guest, so the guest's barrier may be too high, and its values don't compare with that vacancy's.", "r²SCAN": -1.98, "PBEsol": -1.81, "RPBE": -1.66}], "agreement": {"margin": 0.05, "PBEsol against r²SCAN": {"on_each_member's_sign": {"agree": 3, "disagree": 0}, "on_each_pair's_order": {"agree": 3, "disagree": 0}, "mean_difference": 0.16, "mean_absolute_difference_as_percent_of_the_mean_size": 14.2, "mean_absolute_difference_in_changes_between_members_as_percent_of_their_mean_size": 16.7}, "RPBE against r²SCAN": {"on_each_member's_sign": {"agree": 3, "disagree": 0}, "on_each_pair's_order": {"agree": 3, "disagree": 0}, "mean_difference": 0.207, "mean_absolute_difference_as_percent_of_the_mean_size": 18.4, "mean_absolute_difference_in_changes_between_members_as_percent_of_their_mean_size": 18.0}}}]}